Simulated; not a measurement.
{"material": "P4/mmm MnPt(001) on P-4m2 InGaAs₂(001) [zincblende (100)]", "family": "metals on semiconductors and insulators", "design": {"substrate": "InGaAs2", "film": "MnPt", "fit": 1}, "method": "One abrupt interface between two stoichiometric slabs in vacuum, at 0 K, with the film strained to the substrate. Indices are on the axes of each space group's standard setting. Each crystal was relaxed beforehand in r²SCAN+rVV10 in VASP. The learned potential PET-MAD ranked its faces and endings, and with D3 chose the arrangement, and but for magnetic metals and some other magnets set the film's thinning and inner displacements and each slab's far face, which DFT holds as they are. r²SCAN+rVV10 in our DFT code (PAW, 480 eV, dipole correction) relaxed up to 6 Å on each side of the interface, and the same atoms of each slab alone, for up to three pairs of endings. The values are those of the pair with the highest work of separation less the cost of its two cuts, which is the potential's less what the bare slabs gain in DFT. Band edges are those of the unstrained bulk crystals in HSE06, plus any spin–orbit shift from r²SCAN in VASP, lined up by the atoms' potentials in each slab's middle, and followed to the interface along any field there.", "check_against_measurements": {"summary": "The barriers were compared with published measurements on 249 pairs, whatever face was measured and with a pair's two barriers related by its measured gap, and were 0.45 eV off for electrons and 0.53 for holes (root mean square), with the largest misses on wide gaps. Their differences between two substrates under one metal beat predicting none, though for electrons only narrowly without the gaps of over 5 eV, but those between two metals on one substrate didn't: they were 0.44 eV off against 0.38, though 70% of those measured at 0.2 eV or more had the right sign. The works were compared with those of 62 pairs, mostly from liquid drops on ceramics or glass and then raised by 28% (the median by which the solid metals' calculated surface energies exceed their liquids' measured surface tensions), and were 0.76 J/m² too high on average, most of all on nitrides, SiC and diamond, and their differences were worse than predicting none (1.04 against 0.54 J/m²). The dipole is unchecked. Where two metals' barriers were calculated to differ by 0.65 eV or more, the measured difference was typically a third of that, so a ranking of metals is the calculation's, and may not hold in real contacts. The 25 electron barriers that were calculated at 0.6 eV or less, with 1.5 eV or more for holes, were 0.5 eV too low on average. About a fifth of the library was added after this comparison: most of its magnets, ordered alloys and semimetals, every crystal of over 24 atoms, and those with Pr, Nd or a noble gas. Eleven electron barriers with those metals, seven of them Cr's, were then 0.77 eV off, or 0.43 without Cr on BN, which was 2.2 eV too low. Three more were stopped unfinished.", "properties": {"electron barrier": {"bar": "missed, with an error in a change of substrate of 0.63 eV, against a bar of 0.40 and 1.31 for predicting no change", "least_change_taken_as_resolved": "0.65 eV"}, "hole barrier": {"bar": "missed, with an error in a change of substrate of 0.80 eV, against a bar of 0.40 and 1.71 for predicting no change", "least_change_taken_as_resolved": "0.8 eV"}}, "failed": {"a barrier's change between two metals on one substrate": "an error of 0.44 eV, against a bar of 0.40 and 0.38 for predicting no change", "work of separation": "an error in a change of 1.04 J/m², against a bar of 0.45 and 0.54 for predicting no change"}}, "warnings": ["r²SCAN often makes a magnetic metal's moments too large, as it may MnPt's.", "Under this face, InGaAs₂'s ordered cell has planes with unlike shares of In and Ga, where a random alloy's are alike. So its bare levels and the values belong to this ordering and ending, and needn't be the alloy's.", "InGaAs₂ is a small ordered cell, which stands for a crystal whose mixed atoms are usually disordered. Its gap and band edges may differ from a random one's by a few tenths of an eV.", "Nothing tests how far the two crystals would react in time, or whether this interface could be grown. Other faces, endings or oxygen contents can give very different values."], "caution": "Some of these results are doubtful; see the notes after them.", "substrate": {"formula": "InGaAs2", "space_group": "P-4m2", "lattice_lengths_A": [4.129, 4.129, 5.929], "face": "(001)", "cells_in_the_ending": 2, "outer_planes_before_relaxing": "Ga, As₂ at 1.4 Å, In₂ at 3.0 Å", "on_the_relaxed_bare_face": "each element's outermost atom lies at a depth of 0.0 Å for Ga, 0.0 Å for As and 1.7 Å for In", "hse06_gap_eV": 0.56, "r2scan_rvv10_gap_without_spin_orbit_coupling_eV": 0.33, "spin_orbit_coupling_included": true, "bare_ionisation_energy_eV": 4.89, "bare_electron_affinity_eV": 4.33}, "film": {"formula": "MnPt", "space_group": "P4/mmm", "lattice_lengths_A": [2.826, 2.826, 3.649], "face": "(001)", "cells_in_the_ending": 1, "outer_planes_before_relaxing": "Mn₂, Pt₂ at 1.8 Å", "on_the_relaxed_bare_face": "each element's outermost atom lies at a depth of 0.0 Å for Mn and 1.7 Å for Pt", "note": "The lattice lengths are the unstrained crystal's, and the bare levels the strained film's.", "bare_work_function_eV": 4.25}, "fit": "2 cells of MnPt(001) on 2 of InGaAs₂(001), with [100] along [110], in 34.1 Å² and 64 atoms; the film is strained by +3.3% and +3.3% in the plane and −3.6% along its normal", "values": {"electron_barrier_eV": 0.47, "hole_barrier_eV": 0.09, "work_of_separation_J_per_m2": 1.79, "shortest_distance_across_A": 2.55, "interface_dipole_eV": -0.55}, "standard_errors": {}, "definitions": {"electron_barrier_eV": "The substrate's conduction edge less the Fermi level.", "hole_barrier_eV": "The Fermi level less the substrate's valence edge.", "work_of_separation_J_per_m2": "The energy to part the interface into two relaxed slabs, with the film still strained.", "shortest_distance_across_A": "The shortest distance between an atom of the substrate and one of the film.", "interface_dipole_eV": "How far joining raises the film's levels against the substrate's, from where a common vacuum level puts them."}, "search": ["the learned potential PET-MAD, with D3's dispersion, relaxed 32 placings of 4 pairs of endings, and has a work of separation of 3.82 J/m² for this one", "InGaAs₂(001) is made neutral by a partly filled outer plane, and ends, before relaxing and in 2 cells of its face, in Ga, As₂ at 1.4 Å, In₂ at 3.0 Å", "MnPt ends, before relaxing and in one cell of its face, in Mn₂, Pt₂ at 1.8 Å", "InGaAs₂'s indices are on its ordered cell's axes, and its (001) is the (100) face of its parent zincblende", "the potential has no spin, and was given V in place of Mn", "in the search, magnetic MnPt kept its bulk's structure throughout"], "other_endings": ["in the same DFT with InGaAs₂ ending in In, As₂ at 1.6 Å, Ga₂ at 3.0 Å, which ranks 0.23 J/m² behind: electron barrier 0.10 eV, hole barrier 0.46 eV, dipole −0.20 eV and work of separation 1.60 J/m², with a bare ionisation energy of 4.91 eV for InGaAs₂ and Mn–As nearest across (its joined cell's furthest atom, of In, moved 2.84 Å; less sure, for charge in r²SCAN's own bands, a rearranged joined cell and a rearranged bare slab)"], "bonding": "shortest distance across 2.55 Å (Mn–As, the film's atom first); contacts within 1.17 times their covalent radii and 0.7 Å of both atoms' shortest: Mn–As 23.5 per nm² at 2.55–2.59 Å", "magnetism": ["bulk MnPt is antiferromagnetic, with 4.0 µB on Mn, which came lowest from 6 collinear starts in VASP's r²SCAN before it was relaxed, by 72 meV for each magnetic atom; longer and non-collinear orders weren't tried, and the real crystal's may differ", "in our DFT code's spheres, which differ from VASP's, its magnetic atoms nearest the interface have 3.9 to 4.0 µB on Mn, against 4.3 µB on Mn at the bare face; inside the slab they have 4.1 µB on Mn", "MnPt's cells are counted as magnetic ones, and its slab's moments needn't cancel", "with spins started as in the bulk, the joined cell has 0.0 µB, and its parts 0.0"], "moments_of_the_structures_atoms_bohr_magnetons": [-0.0, 0.0, 0.0, -0.0, 0.0, 0.0, -0.0, -0.0, -0.0, 0.0, 0.0, -0.0, -0.0, 0.0, -0.0, -0.0, -0.0, 0.0, 0.0, -0.0, -0.0, 0.0, -0.0, 0.0, -0.0, -0.01, -0.01, -0.0, -0.0, 0.0, 0.0, 0.01, 0.0, 0.0, 4.07, -4.07, 0.0, 0.0, 4.1, -4.1, -0.0, 0.0, 4.07, -4.08, 0.0, 0.01, 3.99, -3.95, 0.0, 0.0, 4.07, -4.07, 0.0, 0.0, 4.1, -4.1, -0.0, 0.0, 4.08, -4.08, 0.0, 0.0, 3.93, -3.95], "structure": {"cell_A": [[4.129, 4.129, 0.0], [-4.129, 4.129, 0.0], [0.0, 0.0, 50.4]], "symbols": "Ga As As In In As As Ga Ga As As In In As As Ga Ga As As In In As As Ga Ga As As In In As As Ga Pt Pt Mn Mn Pt Pt Mn Mn Pt Pt Mn Mn Pt Pt Mn Mn Pt Pt Mn Mn Pt Pt Mn Mn Pt Pt Mn Mn Pt Pt Mn Mn", "substrate_atoms": 32, "positions_from_the_learned_potential_A": [[-2.06, 6.19, 7.33], [2.06, 4.36, 7.36], [-2.07, 3.89, 7.36], [-0.0, 8.25, 9.04], [-0.0, 4.12, 9.05], [0.0, 6.19, 10.67], [-0.0, 2.06, 10.67], [2.06, 2.06, 12.02], [-2.06, 2.06, 12.02], [2.06, 4.13, 13.38], [-2.06, 4.13, 13.38], [0.0, 0.0, 14.98], [0.0, 4.13, 14.98], [0.0, 6.19, 16.59], [0.0, 2.06, 16.59], [2.06, 2.06, 17.95], [-2.06, 2.06, 17.95], [2.06, 4.13, 19.31], [-2.06, 4.13, 19.31], [0.0, 0.0, 20.91], [0.0, 4.13, 20.91], [0.0, 6.19, 22.51], [0.0, 2.06, 22.51], [2.06, 2.06, 23.88], [-2.06, 2.06, 23.88], [2.14, 4.12, 25.2], [-2.11, 4.14, 25.28], [-0.04, 0.8, 26.81], [0.06, 3.83, 26.73], [3.27, 3.71, 29.22], [-0.89, 3.69, 29.33], [1.09, 5.7, 28.72], [3.23, 3.69, 43.07], [1.17, 1.63, 43.07], [-0.9, 1.63, 41.32], [-2.96, 3.69, 41.32], [3.23, 3.69, 39.56], [1.17, 1.63, 39.56], [-0.9, 1.63, 37.8], [-2.96, 3.69, 37.8], [3.23, 3.69, 36.04], [1.17, 1.63, 36.04], [-0.9, 1.63, 34.29], [-2.96, 3.69, 34.29], [3.23, 3.69, 32.53], [1.17, 1.63, 32.53], [-0.9, 1.63, 30.77], [-2.96, 3.69, 30.77], [-0.9, 3.69, 43.07], [1.17, 5.75, 43.07], [-0.9, 5.75, 41.32], [1.17, 3.69, 41.32], [-0.9, 3.69, 39.56], [1.17, 5.75, 39.56], [-0.9, 5.75, 37.8], [1.17, 3.69, 37.8], [-0.9, 3.69, 36.04], [1.17, 5.75, 36.04], [-0.9, 5.75, 34.29], [1.17, 3.69, 34.29], [-0.9, 3.69, 32.53], [1.17, 5.75, 32.53], [-0.9, 5.75, 30.77], [1.17, 3.69, 30.77]], "relaxed_positions_A": [[-2.06, 6.19, 7.33], [2.06, 4.36, 7.36], [-2.07, 3.89, 7.36], [-0.0, 8.25, 9.04], [-0.0, 4.12, 9.05], [0.0, 6.19, 10.67], [-0.0, 2.06, 10.67], [2.06, 2.06, 12.02], [-2.06, 2.06, 12.02], [2.06, 4.13, 13.38], [-2.06, 4.13, 13.38], [0.0, 0.0, 14.98], [0.0, 4.13, 14.98], [0.0, 6.19, 16.59], [0.0, 2.06, 16.59], [2.06, 2.06, 17.95], [-2.06, 2.06, 17.95], [2.06, 4.13, 19.31], [-2.06, 4.13, 19.31], [0.0, 0.0, 20.91], [0.0, 4.13, 20.91], [0.0, 6.19, 22.51], [0.0, 2.06, 22.51], [2.06, 2.06, 23.88], [-2.06, 2.06, 23.88], [2.1, 4.13, 25.25], [-2.05, 4.13, 25.25], [0.03, 0.67, 26.72], [0.03, 3.48, 26.71], [3.83, 4.11, 29.31], [-0.3, 4.19, 29.29], [1.58, 6.22, 28.43], [3.82, 4.15, 43.11], [1.76, 2.08, 43.11], [-0.3, 2.08, 41.36], [-2.37, 4.15, 41.36], [3.82, 4.15, 39.6], [1.76, 2.08, 39.6], [-0.3, 2.08, 37.84], [-2.37, 4.15, 37.84], [3.82, 4.15, 36.08], [1.76, 2.08, 36.08], [-0.3, 2.08, 34.35], [-2.37, 4.15, 34.34], [3.82, 4.15, 32.61], [1.75, 2.08, 32.56], [-0.29, 2.09, 30.8], [-2.36, 4.15, 30.82], [-0.3, 4.15, 43.11], [1.76, 6.21, 43.11], [-0.3, 6.21, 41.36], [1.76, 4.15, 41.36], [-0.3, 4.15, 39.6], [1.76, 6.21, 39.6], [-0.3, 6.21, 37.84], [1.76, 4.15, 37.84], [-0.3, 4.15, 36.08], [1.76, 6.21, 36.08], [-0.3, 6.21, 34.33], [1.76, 4.15, 34.34], [-0.3, 4.14, 32.61], [1.77, 6.21, 32.56], [-0.32, 6.21, 30.85], [1.76, 4.13, 30.82]], "largest_force_eV_per_A": 0.069}, "notes_on_the_results": {"known_limit": "Against measurements of liquid metals on crystals with a gap, this method's works of separation did worse than predicting no change. They are those of ideal, clean faces, and can be many times the measured ones, above all on diamond, SiC and nitrides. ", "warnings": ["InGaAs₂'s bare levels, and so the dipole, are those of its partly filled plane, and may be far from a real surface's. So may the line-up, where the crystals hardly bond.", "The joined cell has rearranged, moving an atom of As in InGaAs₂ by 2.3 Å, and another search could end elsewhere.", "Alone, the slab of InGaAs₂ has rearranged, moving an atom of Ga by 1.2 Å, much as in the joined cell. Its bare levels are that slab's, and the work is measured against it."]}, "run_times": ["structure search with the learned potential PET-MAD and D3 (64 atoms): 176 s on 16 vCPUs (AMD EPYC).", "r²SCAN+rVV10 potentials and edges of a bulk crystal in our DFT code (4 atoms): 6 s on 16 vCPUs (AMD EPYC).", "HSE06 band edges of a bulk crystal in our DFT code (4 atoms): 7 s on 16 vCPUs (AMD EPYC).", "r²SCAN+rVV10 relaxation of a slab in our DFT code, 6 runs (32 to 64 atoms): 55 to 2,276 s each on 16 vCPUs (AMD EPYC, Intel Xeon).", "r²SCAN+rVV10 single point of a slab in our DFT code, 5 runs (32 to 64 atoms): 56 to 426 s each on 16 vCPUs (AMD EPYC, Intel Xeon)."]}